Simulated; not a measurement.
{"formula": "Y6Au2Zn", "space_group": "Immm", "property": "Bader charges", "method": {"name": "r²SCAN, with Bader's analysis of the density", "program": "our DFT code", "known_error": "In our tests on over 100 crystals, our DFT code's and VASP's mean charges of an element differed by 0.01 e in the median, and by about 0.3 e at most, in perchlorates, where our DFT code's match a calculation with all the electrons."}, "notes": ["Sites are numbered by element in the order of the structure's list, and are given only where an element's atoms differ by 0.05 e or more.", "A Bader charge is not an oxidation state: in a salt it's usually smaller, and in an alloy it also counts how the atoms share the space.", "Our own script averages the atoms' charges, and gives any maximum of the density on a bond between two like atoms of a non-metal or metalloid to those atoms.", "Electrons between the atoms, as in an electride, count as an atom's unless the density has a maximum there.", "The values leave out spin–orbit coupling."], "structure": {"cell": {"a": 9.675, "b": 9.769, "c": 10.281}, "sites": [["Y", "8l", 0, 0.307, 0.2391], ["Y", "8m", 0.2107, 0, 0.1696], ["Y", "8n", 0.2791, 0.3224, 0], ["Au", "4g", 0, 0.1539, 0], ["Au", "4i", 0, 0, 0.3634], ["Zn", "2b", 0, 0.5, 0.5], ["Zn", "2d", 0.5, 0, 0.5]], "relaxed_in": "r²SCAN", "starting_structure": "a guess, made by putting other elements into a known structure and scaling its cell"}, "values": {"mean_charges_e": {"Y": 1.14, "Au": -2.28, "Zn": -2.28}, "charges_of_unlike_sites_e": {"Y1": 0.83, "Y2": 1.26, "Y3": 1.32, "Zn1": -2.55, "Zn2": -2.0}, "mean_basin_volumes_Å3": {"Y": 22.4, "Au": 34.6, "Zn": 39.4}}, "ground_state": {"method": "r²SCAN", "program": "our DFT code", "energy_above_hull_meV_per_atom": 76, "magnetic_order": "none"}, "run_times": {"this_property": ["Our DFT code, r²SCAN single point with Bader charges (18 atoms, 192 k-points): 32 s on 16 vCPUs (Intel Xeon)."]}}